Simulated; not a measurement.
{"material": "I4₁/a SrMoO₄(112) on R-3m RbLuO₂(10-14)", "family": "junctions of semiconductors and insulators", "design": {"substrate": "RbLuO2", "film": "SrMoO4", "fit": 1}, "method": "One abrupt interface between two stoichiometric slabs in vacuum, at 0 K, with the film strained to the substrate. Indices are on the axes of each space group's standard setting. Each crystal was relaxed beforehand in r²SCAN+rVV10 in VASP. The learned potential PET-MAD ranked its faces and endings, and with D3 chose the arrangement, and but for magnetic metals and some other magnets set the film's thinning and inner displacements and each slab's far face, which DFT holds as they are. r²SCAN+rVV10 in our DFT code (PAW, 480 eV, dipole correction) relaxed up to 6 Å on each side of the interface, and the same atoms of each slab alone, for up to three pairs of endings. The values are those of the pair with the highest work of separation less the cost of its two cuts, which is the potential's less what the bare slabs gain in DFT. Band edges are those of the unstrained bulk crystals in HSE06, plus any spin–orbit shift from r²SCAN in VASP, lined up by the atoms' potentials in each slab's middle, and followed to the interface along any field there.", "check_against_measurements": {"summary": "The valence offsets were compared with published measurements on 103 pairs, whatever face was measured, and the conduction offsets on 40, many of them derived from measured gaps. They were 0.91 and 0.93 eV off (root mean square). Half of the valence offsets were within 0.38 eV, but 19 missed by over 1 eV, and the worst by 3.9 eV. Sorted afterwards, those with a face that is said to be made neutral by a partly filled plane, or with a warning of a field, did no better than predicting no change, and those with a gap of over 6 eV were about 1.2 eV off. The work and the dipole are unchecked. About a fifth of the library was added after this comparison: most of its magnets, ordered alloys and semimetals, every crystal of over 24 atoms, and those with Pr, Nd or a noble gas.", "properties": {"valence offset": {"bar": "missed, with a mean error in a change of 0.92 eV, against a bar of 0.35 and 1.76 for predicting no change", "least_change_taken_as_resolved": "0.95 eV"}, "conduction offset": {"bar": "missed, with a mean error in a change of 0.70 eV, against a bar of 0.35 and 1.42 for predicting no change", "least_change_taken_as_resolved": "0.95 eV"}}}, "known_limit": "Where our DFT code holds a lanthanide's 4f shell in the core, it uses pslibrary's PAW files with an added f projector. That projector was set by agreement with VASP, so a repeat in VASP isn't wholly independent. Our DFT code often warns that a k-mesh, which is shifted off Γ, lacks the crystal's symmetry. For 107 bulk crystals with that warning, the HSE06 gaps were within 0.1 eV of VASP's. Its effect on the slabs is untested.", "warnings": ["The 4f electrons of Lu are held in the core, as for a trivalent atom, by pslibrary's PAW files with an added f projector that was set by agreement with VASP.", "Nothing tests how far the two crystals would react in time, or whether this interface could be grown. Other faces, endings or oxygen contents can give very different values."], "caution": "Some of these results are doubtful; see the notes after them.", "substrate": {"formula": "RbLuO2", "space_group": "R-3m", "lattice_lengths_A": [3.366, 3.366, 19.334], "face": "(10-14)", "cells_in_the_ending": 1, "outer_planes_before_relaxing": "RbLuO, O at 0.5 Å, RbLuO at 2.7 Å", "on_the_relaxed_bare_face": "each element's outermost atom lies at a depth of 0.0 Å for Rb, 0.3 Å for O and 0.6 Å for Lu", "hse06_gap_eV": 5.17, "r2scan_rvv10_gap_without_spin_orbit_coupling_eV": 4.17, "spin_orbit_coupling_included": true, "bare_ionisation_energy_eV": 4.59, "bare_electron_affinity_eV": -0.58}, "film": {"formula": "SrMoO4", "space_group": "I4_1/a", "lattice_lengths_A": [5.392, 5.392, 11.893], "face": "(112)", "cells_in_the_ending": 1, "outer_planes_before_relaxing": "O, O₂ at 1.0 Å, Sr₂Mo₂O at 1.7 Å, O at 2.0 Å (the cut goes through a plane of O₂, and leaves it partly filled, with O)", "on_the_relaxed_bare_face": "each element's outermost atom lies at a depth of 0.0 Å for O, 1.7 Å for Mo and 1.8 Å for Sr", "note": "The lattice lengths are the unstrained crystal's, and the bare levels the strained film's.", "hse06_gap_eV": 5.18, "r2scan_rvv10_gap_without_spin_orbit_coupling_eV": 4.1, "spin_orbit_coupling_included": true, "bare_ionisation_energy_eV": 8.36, "bare_electron_affinity_eV": 3.18}, "fit": "1 cell of SrMoO₄(112) on 2 of RbLuO₂(10-14), with [11-1] along [1-210], in 50.7 Å² and 136 atoms; the film is strained by −1.3% and −4.7% in the plane and +2.7% along its normal", "values": {"valence_offset_eV": -1.72, "conduction_offset_eV": -1.71, "work_of_separation_J_per_m2": 0.86, "shortest_distance_across_A": 2.48, "interface_dipole_eV": 2.05, "alignment": "staggered (type II), with the lower conduction edge in SrMoO₄ and the higher valence edge in RbLuO₂"}, "standard_errors": {}, "definitions": {"valence_offset_eV": "The film's valence edge less the substrate's.", "conduction_offset_eV": "The film's conduction edge less the substrate's.", "work_of_separation_J_per_m2": "The energy to part the interface into two relaxed slabs, with the film still strained.", "shortest_distance_across_A": "The shortest distance between an atom of the substrate and one of the film.", "interface_dipole_eV": "How far joining raises the film's levels against the substrate's, from where a common vacuum level puts them."}, "search": ["the learned potential PET-MAD, with D3's dispersion, relaxed 32 placings, and has a work of separation of 0.93 J/m² for this one", "RbLuO₂ ends, before relaxing and in one cell of its face, in RbLuO, O at 0.5 Å, RbLuO at 2.7 Å", "SrMoO₄ ends, before relaxing and in one cell of its face, in O, O₂ at 1.0 Å, Sr₂Mo₂O at 1.7 Å, O at 2.0 Å (the cut goes through a plane of O₂, and leaves it partly filled, with O)"], "other_endings": [], "bonding": "shortest distance across 2.48 Å (O–Lu, the film's atom first); contacts within 1.17 times their covalent radii and 0.7 Å of both atoms' shortest: O–Lu 3.9 per nm² at 2.48–2.55 Å, Sr–O 3.9 per nm² at 2.52–2.56 Å, O–Rb 7.9 per nm² at 2.55–2.94 Å", "structure": {"cell_A": [[6.733, 0.0, 0.0], [0.0, 7.526, 0.0], [0.0, 0.0, 53.76]], "symbols": "O Rb Lu O O Rb Lu O O Rb Lu O O Rb Lu O O Rb Lu O O Rb Lu O O Rb Lu O O Rb Lu O O Rb Lu O O Rb Lu O O Rb Lu O O Rb Lu O O Rb Lu O O Rb Lu O O Rb Lu O O Rb Lu O O O O O Sr Sr Mo Mo O O O O O O O O Sr Sr Mo Mo O O O O O O O O Sr Sr Mo Mo O O O O O O O O Sr Sr Mo Mo O O O O O O O O Sr Sr Mo Mo O O O O O O O O Sr Sr Mo Mo O O O O", "substrate_atoms": 64, "positions_from_the_learned_potential_A": [[3.36, 6.82, 7.54], [1.69, 4.44, 7.21], [1.68, 0.64, 7.83], [3.37, 2.18, 7.93], [1.68, 0.79, 9.96], [3.37, 5.94, 10.14], [3.37, 2.3, 10.15], [1.68, 3.72, 10.43], [3.37, 2.31, 12.43], [1.68, 7.52, 12.69], [1.68, 3.76, 12.69], [3.37, 5.21, 12.95], [1.68, 3.81, 14.93], [3.37, 1.5, 15.19], [3.37, 5.27, 15.19], [1.68, 6.72, 15.45], [3.37, 5.32, 17.43], [1.68, 3.01, 17.68], [1.68, 6.77, 17.68], [3.37, 0.7, 17.94], [1.68, 6.82, 19.92], [3.37, 4.51, 20.18], [3.37, 0.75, 20.18], [1.68, 2.2, 20.44], [3.36, 0.78, 22.41], [1.69, 6.03, 22.8], [1.68, 2.24, 22.71], [3.37, 3.74, 22.99], [1.66, 2.24, 24.87], [6.69, 7.49, 25.29], [0.02, 3.68, 25.24], [1.73, 5.09, 25.63], [6.73, 6.82, 7.54], [5.05, 4.44, 7.21], [5.05, 0.64, 7.83], [0.0, 2.18, 7.93], [5.05, 0.79, 9.96], [0.0, 5.94, 10.14], [6.73, 2.3, 10.15], [5.05, 3.72, 10.43], [6.73, 2.31, 12.43], [5.05, 7.52, 12.69], [5.05, 3.76, 12.69], [6.73, 5.21, 12.95], [5.05, 3.81, 14.93], [6.73, 1.5, 15.19], [6.73, 5.27, 15.19], [5.05, 6.72, 15.45], [6.73, 5.32, 17.43], [5.05, 3.01, 17.68], [5.05, 6.77, 17.68], [6.73, 0.7, 17.94], [5.05, 6.82, 19.92], [6.73, 4.51, 20.18], [6.73, 0.75, 20.18], [5.05, 2.2, 20.44], [0.0, 0.78, 22.41], [5.03, 6.05, 22.82], [5.05, 2.25, 22.71], [0.01, 3.77, 22.99], [5.08, 2.26, 24.83], [3.27, 0.04, 25.38], [3.37, 3.64, 25.24], [5.04, 4.87, 25.91], [5.51, 5.69, 46.55], [2.53, 5.45, 45.68], [0.36, 3.64, 45.47], [2.89, 2.52, 45.28], [5.26, 2.26, 44.71], [2.01, 0.2, 44.77], [5.29, 5.93, 44.88], [1.96, 4.01, 44.87], [4.39, 7.47, 44.7], [0.14, 6.31, 44.14], [4.6, 4.49, 44.03], [0.57, 1.72, 43.33], [1.91, 4.29, 43.1], [4.53, 1.72, 42.38], [2.35, 7.45, 42.25], [4.88, 6.38, 41.82], [0.55, 5.87, 41.59], [3.9, 4.06, 41.56], [0.56, 2.1, 41.6], [3.92, 0.3, 41.52], [6.32, 3.56, 41.34], [2.14, 2.44, 40.87], [6.64, 0.72, 40.7], [2.55, 5.56, 40.05], [3.86, 0.6, 39.78], [6.51, 5.44, 39.13], [4.28, 3.7, 38.96], [0.1, 2.61, 38.52], [2.51, 2.12, 38.27], [5.88, 0.27, 38.27], [2.52, 5.86, 38.3], [5.86, 4.05, 38.24], [1.54, 7.31, 38.02], [4.1, 6.21, 37.57], [1.87, 4.48, 37.41], [4.52, 1.79, 36.76], [5.83, 4.36, 36.48], [1.74, 1.67, 35.83], [6.24, 7.47, 35.66], [2.07, 6.37, 35.23], [4.47, 5.88, 34.97], [1.1, 4.03, 34.97], [4.48, 2.1, 35.0], [1.09, 0.29, 34.94], [3.51, 3.54, 34.72], [6.06, 2.45, 34.28], [3.83, 0.72, 34.11], [6.48, 5.56, 33.46], [1.06, 0.6, 33.19], [3.74, 5.46, 32.5], [1.51, 3.69, 32.37], [4.01, 2.6, 31.89], [6.44, 2.12, 31.77], [3.05, 0.27, 31.72], [6.46, 5.85, 31.71], [3.07, 4.07, 31.63], [5.5, 7.31, 31.33], [1.33, 6.16, 31.04], [5.84, 4.41, 30.87], [1.76, 1.89, 29.98], [3.02, 4.36, 29.87], [5.7, 1.73, 29.46], [3.51, 7.22, 29.23], [6.21, 6.24, 28.78], [1.74, 5.69, 28.19], [5.08, 4.0, 28.49], [1.7, 2.09, 28.24], [5.16, 0.17, 28.78], [0.53, 3.34, 27.67], [3.19, 2.75, 27.5], [1.36, 0.53, 27.51], [5.03, 0.59, 27.12]], "relaxed_positions_A": [[3.36, 6.82, 7.54], [1.69, 4.44, 7.21], [1.68, 0.64, 7.83], [3.37, 2.18, 7.93], [1.68, 0.79, 9.96], [3.37, 5.94, 10.14], [3.37, 2.3, 10.15], [1.68, 3.72, 10.43], [3.37, 2.31, 12.43], [1.68, 7.52, 12.69], [1.68, 3.76, 12.69], [3.37, 5.21, 12.95], [1.68, 3.81, 14.93], [3.37, 1.5, 15.19], [3.37, 5.27, 15.19], [1.68, 6.72, 15.45], [3.37, 5.32, 17.43], [1.68, 3.01, 17.68], [1.68, 6.77, 17.68], [3.37, 0.7, 17.94], [1.68, 6.82, 19.92], [3.37, 4.51, 20.18], [3.37, 0.75, 20.18], [1.68, 2.2, 20.44], [3.36, 0.81, 22.41], [1.69, 6.03, 22.75], [1.68, 2.24, 22.67], [3.37, 3.72, 23.0], [1.66, 2.25, 24.86], [6.7, 7.49, 25.2], [0.02, 3.65, 25.18], [1.73, 5.06, 25.61], [6.73, 6.82, 7.54], [5.05, 4.44, 7.21], [5.05, 0.64, 7.83], [0.0, 2.18, 7.93], [5.05, 0.79, 9.96], [0.0, 5.94, 10.14], [6.73, 2.3, 10.15], [5.05, 3.72, 10.43], [6.73, 2.31, 12.43], [5.05, 7.52, 12.69], [5.05, 3.76, 12.69], [6.73, 5.21, 12.95], [5.05, 3.81, 14.93], [6.73, 1.5, 15.19], [6.73, 5.27, 15.19], [5.05, 6.72, 15.45], [6.73, 5.32, 17.43], [5.05, 3.01, 17.68], [5.05, 6.77, 17.68], [6.73, 0.7, 17.94], [5.05, 6.82, 19.92], [6.73, 4.51, 20.18], [6.73, 0.75, 20.18], [5.05, 2.2, 20.44], [0.0, 0.81, 22.4], [5.03, 6.06, 22.73], [5.05, 2.25, 22.67], [0.01, 3.75, 23.0], [5.08, 2.26, 24.8], [3.26, 0.05, 25.3], [3.38, 3.61, 25.19], [5.04, 4.8, 25.96], [5.5, 5.68, 46.5], [2.53, 5.44, 45.63], [0.35, 3.63, 45.42], [2.88, 2.51, 45.23], [5.25, 2.24, 44.66], [2.01, 0.19, 44.72], [5.28, 5.91, 44.83], [1.95, 3.99, 44.82], [4.38, 7.46, 44.65], [0.13, 6.3, 44.09], [4.59, 4.48, 43.98], [0.57, 1.7, 43.28], [1.9, 4.28, 43.05], [4.53, 1.71, 42.33], [2.34, 7.44, 42.21], [4.88, 6.37, 41.77], [0.55, 5.86, 41.54], [3.89, 4.05, 41.52], [0.55, 2.09, 41.55], [3.91, 0.29, 41.47], [6.32, 3.55, 41.3], [2.13, 2.42, 40.82], [6.64, 0.7, 40.65], [2.55, 5.54, 40.01], [3.86, 0.58, 39.73], [6.5, 5.42, 39.08], [4.27, 3.69, 38.91], [0.1, 2.59, 38.47], [2.5, 2.11, 38.22], [5.87, 0.25, 38.22], [2.51, 5.85, 38.25], [5.86, 4.04, 38.19], [1.54, 7.29, 37.97], [4.09, 6.2, 37.52], [1.86, 4.46, 37.36], [4.51, 1.78, 36.71], [5.82, 4.35, 36.43], [1.73, 1.66, 35.78], [6.23, 7.45, 35.61], [2.06, 6.36, 35.18], [4.46, 5.87, 34.92], [1.1, 4.02, 34.92], [4.48, 2.09, 34.96], [1.08, 0.27, 34.89], [3.5, 3.53, 34.67], [6.06, 2.44, 34.23], [3.83, 0.7, 34.06], [6.47, 5.54, 33.42], [1.05, 0.58, 33.14], [3.73, 5.44, 32.47], [1.51, 3.67, 32.34], [4.02, 2.59, 31.88], [6.45, 2.12, 31.68], [3.05, 0.26, 31.63], [6.45, 5.83, 31.66], [3.06, 4.05, 31.59], [5.49, 7.3, 31.31], [1.33, 6.13, 31.04], [5.82, 4.4, 30.83], [1.75, 1.85, 29.96], [3.0, 4.34, 29.83], [5.67, 1.72, 29.4], [3.52, 7.16, 29.19], [6.24, 6.23, 28.81], [1.74, 5.66, 28.06], [5.07, 4.0, 28.4], [1.7, 2.06, 28.2], [5.17, 0.13, 28.73], [0.54, 3.32, 27.66], [3.19, 2.69, 27.48], [1.34, 0.51, 27.47], [5.03, 0.5, 27.07]], "largest_force_eV_per_A": 0.019}, "notes_on_the_results": {"warnings": ["In the slab of SrMoO₄, the elements' potentials have shifted from the bulk's by amounts that differ by 0.26 eV, and their mean places its edges.", "SrMoO₄'s bare levels, and so the dipole, are those of its partly filled plane, and may be far from a real surface's. So may the line-up, where the crystals hardly bond."]}, "run_times": ["structure search with the learned potential PET-MAD and D3 (136 atoms): 216 s on 16 vCPUs (AMD EPYC).", "r²SCAN+rVV10 potentials and edges of a bulk crystal in our DFT code (4 atoms): 2 s on 16 vCPUs (AMD EPYC).", "HSE06 band edges of a bulk crystal in our DFT code (4 atoms): 14 s on 16 vCPUs (AMD EPYC).", "r²SCAN+rVV10 potentials and edges of a bulk crystal in our DFT code (12 atoms): 10 s on 16 vCPUs (Intel Xeon).", "HSE06 band edges of a bulk crystal in our DFT code (12 atoms): 11 s on 16 vCPUs (AMD EPYC).", "r²SCAN+rVV10 relaxation of a slab in our DFT code, 2 runs (64 to 136 atoms): 141 to 3,040 s each on 16 vCPUs (AMD EPYC, Intel Xeon).", "r²SCAN+rVV10 single point of a slab in our DFT code, 2 runs (64 to 136 atoms): 147 to 1,118 s each on 16 vCPUs (Intel Xeon).", "r²SCAN+rVV10 relaxation of a slab in our DFT code (72 atoms): 126 s on 16 vCPUs (Intel Xeon).", "r²SCAN+rVV10 single point of a slab in our DFT code (72 atoms): 55 s on 16 vCPUs (Intel Xeon)."]}